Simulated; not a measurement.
{"material": "Fd-3m Ge(111) on R-3m Th₃N₄(0001)", "family": "junctions of semiconductors and insulators", "design": {"substrate": "Th3N4", "film": "Ge", "fit": 1}, "method": "One abrupt interface between two stoichiometric slabs in vacuum, at 0 K, with the film strained to the substrate. Indices are on the axes of each space group's standard setting. Each crystal was relaxed beforehand in r²SCAN+rVV10 in VASP. The learned potential PET-MAD ranked its faces and endings, and with D3 chose the arrangement, and but for magnetic metals and some other magnets set the film's thinning and inner displacements and each slab's far face, which DFT holds as they are. r²SCAN+rVV10 in our DFT code (PAW, 480 eV, dipole correction) relaxed up to 6 Å on each side of the interface, and the same atoms of each slab alone, for up to three pairs of endings. The values are those of the pair with the highest work of separation less the cost of its two cuts, which is the potential's. A bare slab of diamond, Si, Ge or SiC is then run again, as a single point, from parallel spins on its atoms that lack a fourth neighbour. If that lowers it by over 0.02 J/m², the joined cell is run from the same start. A cell that spin lowers by over 0.005 J/m², and leaves with a force of over 0.3 eV/Å, is relaxed again with it, and each cell's lowest state counts. That is done for the first pair of endings, and for any other that trails it by less than the first's bare slabs gain plus 0.15 J/m², and their ranking then counts each joined cell's gain too. Band edges are those of the unstrained bulk crystals in HSE06, plus any spin–orbit shift, lined up by the atoms' potentials in each slab's middle, and followed to the interface along any field there. The spin–orbit shifts of Th₃N₄ and Ge are from r²SCAN in VASP.", "check_against_measurements": {"summary": "The valence offsets were compared with published measurements on 103 pairs, whatever face was measured, and the conduction offsets on 40, many of them derived from measured gaps. They were 0.91 and 0.93 eV off (root mean square). Half of the valence offsets were within 0.38 eV, but 19 missed by over 1 eV, and the worst by 3.9 eV. Sorted afterwards, those with a face that is said to be made neutral by a partly filled plane, or with a warning of a field, did no better than predicting no change, and those with a gap of over 6 eV were about 1.2 eV off. The work and the dipole are unchecked. About a fifth of the library was added after this comparison: most of its magnets, ordered alloys and semimetals, every crystal of over 24 atoms, and those with Pr, Nd or a noble gas.", "properties": {"valence offset": {"bar": "missed, with a mean error in a change of 0.92 eV, against a bar of 0.35 and 1.76 for predicting no change", "least_change_taken_as_resolved": "0.95 eV"}, "conduction offset": {"bar": "missed, with a mean error in a change of 0.70 eV, against a bar of 0.35 and 1.42 for predicting no change", "least_change_taken_as_resolved": "0.95 eV"}}}, "known_limit": "Our DFT code often warns that a k-mesh, which is shifted off Γ, lacks the crystal's symmetry. For 107 bulk crystals with that warning, the HSE06 gaps were within 0.1 eV of VASP's. Its effect on the slabs is untested.", "warnings": ["Nothing tests how far the two crystals would react in time, or whether this interface could be grown. Other faces, endings or oxygen contents can give very different values."], "caution": "Some of these results are doubtful; see the notes after them.", "substrate": {"formula": "Th3N4", "space_group": "R-3m", "lattice_lengths_A": [3.872, 3.872, 27.299], "face": "(0001)", "cells_in_the_ending": 1, "outer_planes_before_relaxing": "N, Th at 0.6 Å, N at 2.4 Å", "on_the_relaxed_bare_face": "each element's outermost atom lies at a depth of 0.0 Å for N and 0.5 Å for Th", "hse06_gap_eV": 2.23, "r2scan_rvv10_gap_without_spin_orbit_coupling_eV": 1.74, "spin_orbit_coupling_included": true, "bare_ionisation_energy_eV": 4.82, "bare_electron_affinity_eV": 2.59}, "film": {"formula": "Ge", "space_group": "Fd-3m", "lattice_lengths_A": [5.658, 5.658, 5.658], "face": "(111)", "cells_in_the_ending": 1, "outer_planes_before_relaxing": "Ge, Ge at 0.8 Å", "note": "The lattice lengths are the unstrained crystal's, and the bare levels the strained film's.", "hse06_gap_eV": 0.67, "r2scan_rvv10_gap_without_spin_orbit_coupling_eV": 0.44, "spin_orbit_coupling_included": true, "bare_ionisation_energy_eV": 4.64, "bare_electron_affinity_eV": 3.97}, "fit": "1 cell of Ge(111) on 1 of Th₃N₄(0001), with [1-10] along [1-210], in 13.0 Å² and 29 atoms; the film is strained by −3.2% and −3.2% in the plane and +1.9% along its normal", "values": {"valence_offset_eV": 0.88, "conduction_offset_eV": -0.69, "work_of_separation_J_per_m2": 1.45, "shortest_distance_across_A": 1.88, "interface_dipole_eV": 0.69, "alignment": "straddling (type I), with the lower conduction edge in Ge and the higher valence edge in Ge"}, "standard_errors": {}, "definitions": {"valence_offset_eV": "The film's valence edge less the substrate's.", "conduction_offset_eV": "The film's conduction edge less the substrate's.", "work_of_separation_J_per_m2": "The energy to part the interface into two relaxed slabs, with the film still strained.", "shortest_distance_across_A": "The shortest distance between an atom of the substrate and one of the film.", "interface_dipole_eV": "How far joining raises the film's levels against the substrate's, from where a common vacuum level puts them."}, "search": ["the learned potential PET-MAD, with D3's dispersion, relaxed 32 placings, and has a work of separation of 1.65 J/m² for this one", "Th₃N₄ ends, before relaxing and in one cell of its face, in N, Th at 0.6 Å, N at 2.4 Å", "Ge ends, before relaxing and in one cell of its face, in Ge, Ge at 0.8 Å", "the far face of Ge, away from the interface, is capped with hydrogen, which the count of atoms includes"], "other_endings": [], "bonding": "shortest distance across 1.88 Å (Ge–N, the film's atom first); contacts within 1.17 times their covalent radii and 0.7 Å of both atoms' shortest: Ge–N 7.7 per nm² at 1.88 Å, Ge–Th 7.7 per nm² at 3.72 Å", "structure": {"cell_A": [[3.872, 0.0, 0.0], [-1.936, 3.353, 0.0], [0.0, 0.0, 53.76]], "symbols": "N Th N Th N Th N N Th N Th N Th N Ge Ge Ge Ge Ge Ge Ge Ge Ge Ge Ge Ge Ge Ge H", "substrate_atoms": 14, "positions_from_the_learned_potential_A": [[1.92, 1.1, 6.55], [-0.02, 2.22, 7.12], [-1.93, 3.35, 8.94], [1.92, 1.11, 10.15], [0.0, 2.24, 11.34], [1.94, 3.35, 13.18], [1.94, 1.12, 13.75], [1.94, 3.35, 15.63], [1.94, 1.12, 16.21], [-0.0, 2.24, 18.05], [1.93, 3.35, 19.13], [1.93, 1.12, 20.58], [-0.0, 2.25, 22.07], [-0.0, 0.01, 22.95], [0.01, 2.25, 45.67], [0.01, 0.01, 44.83], [0.0, 0.01, 42.39], [1.93, 1.12, 41.51], [1.93, 1.13, 39.06], [-0.01, 2.24, 38.18], [-0.01, 2.24, 35.74], [3.86, 0.01, 34.86], [3.86, 0.01, 32.41], [1.93, 1.13, 31.53], [1.93, 1.13, 29.08], [-0.01, 2.24, 28.19], [0.01, 2.24, 25.76], [0.0, 0.01, 24.84], [0.01, 2.25, 47.21]], "relaxed_positions_A": [[1.92, 1.1, 6.55], [-0.02, 2.22, 7.12], [-1.93, 3.35, 8.94], [1.92, 1.11, 10.15], [0.0, 2.24, 11.34], [1.94, 3.35, 13.18], [1.94, 1.12, 13.75], [1.94, 3.35, 15.63], [1.94, 1.12, 16.21], [0.0, 2.24, 18.05], [1.93, 3.36, 19.22], [1.93, 1.12, 20.68], [-0.0, 2.24, 22.15], [-0.0, 0.0, 23.1], [0.02, 2.23, 45.74], [0.02, -0.0, 44.9], [0.02, -0.0, 42.46], [1.95, 1.11, 41.58], [1.94, 1.11, 39.13], [0.01, 2.23, 38.25], [0.01, 2.23, 35.8], [3.88, -0.0, 34.92], [3.88, -0.0, 32.47], [1.94, 1.11, 31.59], [1.94, 1.12, 29.16], [0.0, 2.23, 28.3], [-0.0, 2.24, 25.86], [-0.01, 0.0, 24.98], [0.03, 2.24, 47.28]], "largest_force_eV_per_A": 0.079}, "spins_of_the_dangling_bonds": ["from a start with parallel spins, and in our DFT code's spheres, the one atom with a dangling bond on Ge's joining face keeps 0.20 µB when it's bare, and next to none in the joined cell", "spin on the dangling bonds of its joining face lowers Ge's bare slab by 0.13 J/m²", "starting the dangling bonds with spin lowers the joined cell by next to nothing"], "notes_on_the_results": {"warnings": ["Alone, the slab of Ge has states deep in its gap, as a face that isn't fully reconstructed does. Its bare levels, the dipole and the work may therefore be far from a real surface's, and so may the line-up where the crystals hardly bond.", "The joined cell has next to no gap in r²SCAN, so the offsets depend on how the states there are filled.", "The dangling bonds' spins were started only in the collinear ways that the method names, on structures that were found without them. r²SCAN often favours magnetism too much, and the real face may have none."]}, "run_times": ["structure search with the learned potential PET-MAD and D3 (29 atoms): 75 s on 16 vCPUs (AMD EPYC).", "r²SCAN+rVV10 potentials and edges of a bulk crystal in our DFT code, 2 runs (2 to 7 atoms): 3 to 6 s each on 16 vCPUs (AMD EPYC).", "HSE06 band edges of a bulk crystal in our DFT code, 2 runs (2 to 7 atoms): 4 to 7 s each on 16 vCPUs (AMD EPYC).", "r²SCAN+rVV10 relaxation of a slab in our DFT code, 3 runs (14 to 29 atoms): 27 to 159 s each on 16 vCPUs (AMD EPYC).", "r²SCAN+rVV10 single point of a slab in our DFT code, 3 runs (14 to 29 atoms): 8 to 24 s each on 16 vCPUs (AMD EPYC).", "r²SCAN+rVV10 single point of a slab, from further starts of its spins, in our DFT code, 2 runs (15 to 29 atoms): 13 to 50 s each on 16 vCPUs (AMD EPYC).", "HSE06 band edges of Th₃N₄, at listed points and over the zone, in our DFT code (7 atoms): 20 s on 16 vCPUs (AMD EPYC).", "HSE06 band edges of Ge, at listed points and over the zone, in our DFT code (2 atoms): 8 s on 16 vCPUs (AMD EPYC)."]}